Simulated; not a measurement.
{"title": "Br dissolved in Pd₂Si, between its sites and at its vacancies", "series": ["Br in silicides, at vacancies", "Br in silicides, between the sites", "Light impurities in Pd₂Si, at Pd vacancies", "Light impurities in Pd₂Si, at Si vacancies", "Light impurities in Pd₂Si, between the sites"], "method": "Plane-wave PAW DFT in VASP 6.6.1, in a neutral periodic cell of the ideal crystal, of fixed size, with no spin–orbit coupling. The supercells have no spin, though PBEsol tested the guest's main structures for a moment. The learned potentials PET-OMat-S 1.0 and PET-MAD-S 1.6 proposed structures and shaped the optimiser's steps, and give none of the values. r²SCAN relaxed them with quicker settings: a coarse 2×2×2 k-mesh, a smearing of 0.2 eV, a cutoff of 400 eV, and softer PAW datasets, some with fewer semicore shells. Those also gave the guest's force constants, by central differences with the host held still. Its final energies are single points at 500 eV, with the recommended or harder datasets, on a 5×5×4 mesh in the coarse mesh's density (Harris's energy), extrapolated from a smearing of 0.1 eV to none. For those each structure was given any symmetry that it had within 0.1 Å, and stretched to those datasets' lattice, which was relaxed at 800 eV. r²SCAN+rVV10, PBEsol and RPBE gave single points at those structures on the coarse mesh, stretched to each one's own lattice (for r²SCAN+rVV10 only to first order, by the pressure), and take r²SCAN's correction for the mesh and its force constants. Each relaxed its own gases and elements.", "search": "Each potential relaxed the guest from starts all over the crystal and within 2.8 Å of each vacancy, and shook the lowest forms. Forms with a neighbour of another element in the vacancy, and the guest at that neighbour's site, were also sought. r²SCAN screened the unlike low ones by single points, and relaxed the likeliest. A lower form can be missed, and the guest meets no other defect or guest. Twenty random cases were searched again, harder and from another seed but with the same potentials. They gave no lower interstitial, and one trap that was 0.04 eV lower. ", "definitions": "A solution energy is that of putting one guest atom in the crystal, in the lowest form found, and is positive where that costs energy. It's static unless it has the zero-point energies, of the guest and the gas alone. At a vacancy the guest may take the empty site or lie beside it, and the removed atom joins its own pure element (face-centred cubic Pd; diamond-cubic Si), so those energies are lower in a crystal that is poor in that element, and the sites are not for one equilibrium. A binding energy is that gained when an interstitial guest meets a vacancy that is already there. A solubility is the guests per host atom in equilibrium with 1 bar of each named gas, for an ideal gas and guests that don't meet. Above about −2 it only says how far the guest's activity must fall for the solution to be dilute, and any compound that the guest forms with the host would cap it. Values at a temperature count the guest's own harmonic vibrations and its equivalent places, but not the host's vibrations, expansion, melting or changes of phase, which can be worth a decade or two. A relaxation volume is the defect's swelling of the crystal at a fixed shape: the rise in the cell's pressure times its volume, over the bulk modulus for an even scaling of the perfect crystal. A free crystal's can differ much where the crystal is anisotropic or its atoms shift under pressure, and a small one even in sign. The strain energy is roughly what the even swelling would release, and hasn't been taken off.", "known_errors": "We found no sound measurement for this sort of guest and host, so these values are unchecked. In tests, a still finer mesh moved solution and binding energies by up to 0.07 eV (6%) in eight cases, harder datasets at 600 eV by up to 0.04 eV (1%) in six, and a self-consistent density moved five solution energies by up to 0.03 eV (1%). Seventeen metals' vacancies were within 3% of a second program's. The fine mesh's own correction can be 0.6 eV (20 to 60%), so the other methods, which borrow it, aren't wholly independent. The cell's size wasn't tested. Relaxation volumes come from the coarse mesh, and were up to 12% off for five interstitials, and probably about 20% for copper's vacancy, though one doubtful test gave 50%.", "doubts": ["Some of these results are doubtful; see the notes after them."], "host": {"name": "Pd₂Si", "structure": "Fe₂P type", "space_group": "P-62m (189)", "r²SCAN lattice constants, Å": [6.475, 6.475, 3.509], "r²SCAN bulk modulus, under a uniform stretch with no relaxation, GPa": 197, "supercell": "108 sites, about 11 Å or more from their images", "formation energy, eV per atom": {"r²SCAN": -0.69, "r²SCAN+rVV10": -0.7, "PBEsol": -0.76, "RPBE": -0.66}, "r²SCAN mean Bader charges, e": {"Pd": -0.39, "Si": 0.77}}, "forms": {"as an interstitial": {"solution energy, eV": {"from Br₂ gas": {"static": {"r²SCAN": 2.77, "r²SCAN+rVV10": 2.7, "PBEsol": 2.95, "RPBE": 2.9}, "with zero-point energies": {"r²SCAN": 2.78, "r²SCAN+rVV10": 2.71, "PBEsol": 2.97, "RPBE": 2.92}}, "from HBr, leaving H₂": {"static": {"r²SCAN": 3.31, "r²SCAN+rVV10": 3.23, "PBEsol": 3.48, "RPBE": 3.38}, "with zero-point energies": {"r²SCAN": 3.31, "r²SCAN+rVV10": 3.23, "PBEsol": 3.48, "RPBE": 3.38}}}, "agreement": "r²SCAN, r²SCAN+rVV10, PBEsol and RPBE put the static solution energy from Br₂ gas from 2.70 to 2.95 eV, a spread of 9% of r²SCAN's value.", "log₁₀ of the solubility in this form": {"under Br₂": {"100 °C": {"r²SCAN": -42.9, "r²SCAN+rVV10": -41.9, "PBEsol": -45.4, "RPBE": -44.7}, "400 °C": {"r²SCAN": -26.0, "r²SCAN+rVV10": -25.4, "PBEsol": -27.4, "RPBE": -27.0}, "800 °C": {"r²SCAN": -18.0, "r²SCAN+rVV10": -17.7, "PBEsol": -18.9, "RPBE": -18.7}}, "under HBr and H₂": {"100 °C": {"r²SCAN": -50.6, "r²SCAN+rVV10": -49.5, "PBEsol": -52.9, "RPBE": -51.6}, "400 °C": {"r²SCAN": -30.4, "r²SCAN+rVV10": -29.9, "PBEsol": -31.8, "RPBE": -31.0}, "800 °C": {"r²SCAN": -20.9, "r²SCAN+rVV10": -20.6, "PBEsol": -21.8, "RPBE": -21.3}}}, "r²SCAN's lowest form": {"form": "The guest lies 1.75 Å from the nearest site, which is one of Si. Sites with no atom of their own within 0.7 Å: Si (1.8 Å from the guest), Si (1.8 Å from the guest). An atom of Si (3.0 Å from the guest) lies off the sites, or shares one. An atom of Si (3.0 Å from the guest) lies off the sites, or shares one.", "guest's nearest atoms' distances, Å": {"Pd": [2.52, 2.52, 2.52, 2.97, 2.97, 2.97, 2.97, 2.97, 2.97], "Si": [3.02, 3.02]}, "guest's Bader charge, e": -0.33, "guest's Bader volume, Å³": 18.1, "quanta of the guest's vibrations, meV": [13, 21, 21], "relaxation volume, Å³": 27.5, "strain energy of the fixed cell, eV": 0.31, "atoms around the guest (x y z from it, Å)": "Pd -0.64 -2.44 0.00; Pd -1.79 1.77 0.00; Pd 2.43 0.67 0.00; Pd -2.29 -0.42 1.85; Pd 1.51 -1.77 1.85; Pd 0.78 2.19 1.85; Pd -2.29 -0.42 -1.85; Pd 1.51 -1.77 -1.85; Pd 0.78 2.19 -1.85; Si 0.00 0.00 3.02; Si 0.00 0.00 -3.02"}, "other low forms": [{"static energy over that form, eV": {"r²SCAN": 0.13, "r²SCAN+rVV10": 0.14, "PBEsol": 0.16, "RPBE": 0.14}, "in r²SCAN": {"form": "The guest lies 0.99 Å from the nearest site, which is one of Si. Sites with no atom of their own within 0.7 Å: Si (1.0 Å from the guest), Si (4.5 Å from the guest). An atom of Si (3.1 Å from the guest) lies off the sites, or shares one. An atom of Si (5.6 Å from the guest) lies off the sites, or shares one.", "guest's nearest atoms' distances, Å": {"Pd": [2.58, 2.58, 2.58, 2.66, 2.66, 2.66], "Si": [3.08, 3.12]}, "guest's Bader charge, e": -0.32, "guest's Bader volume, Å³": 18.1, "quanta of the guest's vibrations, meV": [16, 20, 20], "relaxation volume, Å³": 28.2, "strain energy of the fixed cell, eV": 0.32, "atoms around the guest (x y z from it, Å)": "Pd -0.66 -2.35 0.83; Pd -1.71 1.75 0.83; Pd 2.37 0.61 0.83; Pd -2.39 -0.44 -1.08; Pd 1.58 -1.85 -1.08; Pd 0.81 2.29 -1.08; Si 0.00 0.00 -3.08; Si 0.00 0.00 3.12; Pd -2.31 -0.41 2.56; Pd 1.51 -1.80 2.56; Pd 0.81 2.21 2.56"}}]}, "at the Pd vacancy": {"site": "Pd has 2 kinds of site, and its lowest vacancy found is on the Wyckoff site 3g with or without the guest.", "lone vacancy's formation energy, eV": {"r²SCAN": 1.56, "r²SCAN+rVV10": 1.7, "PBEsol": 1.72, "RPBE": 1.45}, "solution energy, with the making of the vacancy, eV": {"from Br₂ gas": {"static": {"r²SCAN": 2.9, "r²SCAN+rVV10": 2.87, "PBEsol": 3.13, "RPBE": 3.05}, "with zero-point energies": {"r²SCAN": 2.91, "r²SCAN+rVV10": 2.88, "PBEsol": 3.14, "RPBE": 3.06}}, "from HBr, leaving H₂": {"static": {"r²SCAN": 3.44, "r²SCAN+rVV10": 3.4, "PBEsol": 3.66, "RPBE": 3.52}, "with zero-point energies": {"r²SCAN": 3.44, "r²SCAN+rVV10": 3.39, "PBEsol": 3.65, "RPBE": 3.52}}}, "binding energy, eV": {"static": {"r²SCAN": 1.42, "r²SCAN+rVV10": 1.53, "PBEsol": 1.54, "RPBE": 1.31}, "with zero-point energies": {"r²SCAN": 1.43, "r²SCAN+rVV10": 1.54, "PBEsol": 1.54, "RPBE": 1.31}}, "agreement": "r²SCAN, r²SCAN+rVV10, PBEsol and RPBE put the static binding energy from 1.31 to 1.54 eV, a spread of 16% of r²SCAN's value.", "log₁₀ of the vacancies per host atom that would trap half of the guests": {"100 °C": {"r²SCAN": -20.5, "r²SCAN+rVV10": -22.0, "PBEsol": -22.0, "RPBE": -18.9}, "400 °C": {"r²SCAN": -11.9, "r²SCAN+rVV10": -12.7, "PBEsol": -12.7, "RPBE": -11.0}, "800 °C": {"r²SCAN": -7.8, "r²SCAN+rVV10": -8.3, "PBEsol": -8.4, "RPBE": -7.3}}, "in r²SCAN": {"form": "The guest lies 1.13 Å from the nearest site, which is one of Pd. Sites with no atom of their own within 0.7 Å: Pd (1.1 Å from the guest), Si (2.0 Å from the guest), Si (2.0 Å from the guest). An atom of Si (3.0 Å from the guest) lies off the sites, or shares one. An atom of Si (3.0 Å from the guest) lies off the sites, or shares one.", "guest's nearest atoms' distances, Å": {"Pd": [2.7, 2.7, 2.85, 2.86, 2.86, 2.87], "Si": [2.97, 2.97, 3.24, 3.46, 3.46]}, "guest's Bader charge, e": -0.38, "guest's Bader volume, Å³": 20.3, "quanta of the guest's vibrations, meV": [11, 15, 16], "relaxation volume, Å³": 16.7, "strain energy of the fixed cell, eV": 0.11, "atoms around the guest (x y z from it, Å)": "Pd 1.73 0.93 1.86; Pd 1.73 0.93 -1.86; Pd 2.48 -1.40 0.00; Pd -2.14 -0.46 1.84; Pd -2.14 -0.46 -1.84; Pd -1.36 -2.53 0.00; Si 0.19 -0.88 2.83; Si 0.19 -0.88 -2.83; Si -3.08 0.98 0.00; Si 0.26 2.94 1.81; Si 0.26 2.94 -1.81"}}, "at the Si vacancy": {"site": "Si has 2 kinds of site, and its lowest vacancy found is on the Wyckoff site 2c with or without the guest.", "lone vacancy's formation energy, eV": {"r²SCAN": 2.32, "r²SCAN+rVV10": 2.52, "PBEsol": 2.95, "RPBE": 2.1}, "solution energy, with the making of the vacancy, eV": {"from Br₂ gas": {"static": {"r²SCAN": 2.47, "r²SCAN+rVV10": 2.42, "PBEsol": 2.84, "RPBE": 2.76}, "with zero-point energies": {"r²SCAN": 2.49, "r²SCAN+rVV10": 2.44, "PBEsol": 2.85, "RPBE": 2.78}}, "from HBr, leaving H₂": {"static": {"r²SCAN": 3.01, "r²SCAN+rVV10": 2.95, "PBEsol": 3.37, "RPBE": 3.24}, "with zero-point energies": {"r²SCAN": 3.01, "r²SCAN+rVV10": 2.95, "PBEsol": 3.37, "RPBE": 3.24}}}, "binding energy, eV": {"static": {"r²SCAN": 2.62, "r²SCAN+rVV10": 2.79, "PBEsol": 3.07, "RPBE": 2.25}, "with zero-point energies": {"r²SCAN": 2.62, "r²SCAN+rVV10": 2.79, "PBEsol": 3.07, "RPBE": 2.25}}, "agreement": "r²SCAN, r²SCAN+rVV10, PBEsol and RPBE put the static binding energy from 2.25 to 3.07 eV, a spread of 31% of r²SCAN's value.", "log₁₀ of the vacancies per host atom that would trap half of the guests": {"100 °C": {"r²SCAN": -36.0, "r²SCAN+rVV10": -38.3, "PBEsol": -42.1, "RPBE": -31.0}, "400 °C": {"r²SCAN": -20.2, "r²SCAN+rVV10": -21.5, "PBEsol": -23.6, "RPBE": -17.4}, "800 °C": {"r²SCAN": -12.8, "r²SCAN+rVV10": -13.6, "PBEsol": -14.9, "RPBE": -11.0}}, "in r²SCAN": {"form": "The guest is on a site of Si, 0.0 Å from its centre.", "guest's nearest atoms' distances, Å": {"Pd": [2.52, 2.52, 2.52, 2.9, 2.9, 2.9, 2.9, 2.9, 2.9]}, "guest's Bader charge, e": -0.29, "guest's Bader volume, Å³": 18.4, "quanta of the guest's vibrations, meV": [13, 22, 22], "relaxation volume, Å³": 12.9, "strain energy of the fixed cell, eV": 0.07, "atoms around the guest (x y z from it, Å)": "Pd -2.48 -0.44 0.00; Pd 1.62 -1.93 0.00; Pd 0.86 2.37 0.00; Pd -0.68 -2.15 -1.82; Pd -1.52 1.66 -1.82; Pd 2.20 0.49 -1.82; Pd -0.68 -2.15 1.82; Pd -1.52 1.66 1.82; Pd 2.20 0.49 1.82"}}}, "notes_on_the_results": {"doubts": ["The fixed cell holds 0.31 eV of strain with the lowest interstitial, and in a larger one its energy would probably be lower by half of that or more."]}, "run_times": ["a perfect crystal, relaxed in r²SCAN in VASP, 4 runs (1 to 9 atoms): 72 to 520 s each on 32 vCPUs (AMD EPYC, Intel Xeon).", "a perfect crystal, relaxed in PBEsol in VASP, 3 runs (1 to 9 atoms): 35 to 534 s each on 32 vCPUs (AMD EPYC, Intel Xeon).", "a perfect crystal, relaxed in RPBE in VASP, 3 runs (1 to 9 atoms): 33 to 388 s each on 32 vCPUs (AMD EPYC, Intel Xeon).", "a perfect crystal, relaxed in r²SCAN+rVV10 in VASP, 3 runs (1 to 9 atoms): 38 to 1,070 s each on 32 vCPUs (AMD EPYC, Intel Xeon).", "a reference gas, relaxed in r²SCAN in VASP, with its vibrations, 3 runs (2 atoms): 171 to 225 s each on 16 vCPUs (AMD EPYC).", "a reference gas, relaxed in PBEsol in VASP, with its vibrations, 3 runs (2 atoms): 78 to 195 s each on 16 vCPUs (AMD EPYC).", "a reference gas, relaxed in RPBE in VASP, with its vibrations, 3 runs (2 atoms): 80 to 177 s each on 16 vCPUs (AMD EPYC).", "a reference gas, relaxed in r²SCAN+rVV10 in VASP, with its vibrations, 3 runs (2 atoms): 389 to 766 s each on 16 vCPUs (AMD EPYC).", "single points in r²SCAN and r²SCAN+rVV10 in VASP, with Bader charges by critic2, and r²SCAN's levels on the fine mesh, 10 runs (107 to 109 atoms): 1,387 to 5,318 s each on 32 vCPUs (AMD EPYC, Intel Xeon).", "a PBEsol single point in VASP, on the coarse mesh, 10 runs (107 to 109 atoms): 399 to 1,020 s each on 16 vCPUs (AMD EPYC, Intel Xeon).", "a RPBE single point in VASP, on the coarse mesh, 10 runs (107 to 109 atoms): 459 to 1,167 s each on 16 vCPUs (AMD EPYC, Intel Xeon).", "a search for forms and paths with the learned potential PET-OMat-S 1.0, which only proposes structures (109 atoms): 1,912 s on 8 vCPUs (AMD EPYC).", "a search for forms and paths with the learned potential PET-MAD-S 1.6, which only proposes structures (109 atoms): 4,049 s on 8 vCPUs (AMD EPYC).", "the choice of the next runs, with any further paths from the learned potential PET-OMat-S 1.0, 23 runs: 2 to 469 s each on 4 vCPUs (AMD EPYC, Intel Xeon).", "a r²SCAN single point in VASP, to screen a proposed structure, 122 runs (107 to 109 atoms): 396 to 2,293 s each on 16 vCPUs (AMD EPYC, Intel Xeon).", "a r²SCAN relaxation in VASP, with the guest's force constants, 11 runs (108 to 109 atoms): 1,369 to 5,364 s each on 32 vCPUs (AMD EPYC, Intel Xeon).", "a r²SCAN search for a saddle in VASP, with the guest's force constants and a descent to its ends, 12 runs (109 atoms): 3,015 to 13,872 s each on 32 vCPUs (AMD EPYC, Intel Xeon).", "a r²SCAN search for a saddle in VASP, from an elastic band, with the guest's force constants and a descent to its ends (109 atoms): 21,299 s on 32 vCPUs (Intel Xeon).", "PBEsol single points in VASP, with and without spin, 4 runs (108 to 109 atoms): 1,312 to 2,384 s each on 16 vCPUs (AMD EPYC, Intel Xeon).", "a search for single sites' forms with the learned potential PET-MAD-S 1.6, which only proposes structures, 2 runs (107 atoms): 1,439 to 1,622 s each on 4 vCPUs (AMD EPYC).", "a search for single sites' forms with the learned potential PET-OMat-S 1.0, which only proposes structures, 2 runs (107 atoms): 1,088 to 1,209 s each on 4 vCPUs (AMD EPYC).", "a r²SCAN relaxation in VASP, 4 runs (107 atoms): 832 to 959 s each on 32 vCPUs (AMD EPYC, Intel Xeon).", "a search for the guest's forms at a vacancy with the learned potential PET-OMat-S 1.0, which only proposes structures, 4 runs (108 atoms): 289 to 684 s each on 8 vCPUs (AMD EPYC, Intel Xeon).", "a search for the guest's forms at a vacancy with the learned potential PET-MAD-S 1.6, which only proposes structures, 2 runs (108 atoms): 325 to 411 s each on 8 vCPUs (Intel Xeon)."]}